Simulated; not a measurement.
{"property": "segregation of a dopant, solute or vacancy to a planar fault", "host": "W", "host_structure": "bcc", "fault": "top of the slip by 1/2[1 -1 1] on (1 1 0)", "guest": "Pb on a site of W", "series": ["Guests on sites of W at the top of the slip by 1/2[1 -1 1] on (1 1 0) in bcc W"], "definition": "A segregation energy is that of the cell with the guest at a site, less that with it at the reference, 10.2 Å from the fault's middle. A negative one means that the fault binds the guest. The crystal has slipped by 0.50 of the vector, where its energy is highest, so a negative one lowers the barrier to slip.", "method": "r²SCAN, with plane waves and PAW, in a fixed periodic cell of 120 sites, in which the faults lie 23 Å apart and the guest 9.0 Å from its images. The learned potential PET-MAD, which knows no charge, relaxed 15 starts, with the guest or its neighbours pushed off each site. r²SCAN relaxed every atom, from each ideal site, keeping each start's symmetry, with each atomic plane's centre held sideways. The plane waves faded out smoothly about a cutoff of 330 eV, with Gaussian smearing of 0.2 eV, and energies are taken to zero width. It was relaxed on 4×3×1 k-points, and its energy is on 7×6×2 (generalised). The DFT code's search for lower electronic states ran on each final structure, on the coarser mesh, and included magnetic ones. PBEsol and RPBE repeated the main sites as single points on r²SCAN's structures, at 330 and 330 eV. The structures were scaled by 0.995 for PBEsol and 1.009 for RPBE, which brings the pure host to that functional's own volume. There is no spin–orbit coupling, and no vibration or temperature. Neighbours are listed out to 3.35 Å, or to 1.22 times the nearest one's distance if that is more.", "known_errors": "These segregation energies haven't been checked against measurements. Wider or longer cells, or denser k-meshes, moved the energies of ten substitutional solutes in nonmagnetic elemental metals by 0.005 eV (5%) on average, and at most by 0.02. Larger cells weren't tried in compounds. A search with three times the starts and no symmetry changed one of 13 cases drawn at random, none of them an interstitial, by over 0.01 eV. That was Ni in TiN, by 0.06, which can leave its site in several directions. A metal's expansion is an estimate, corrected by the finer mesh's stress and a guessed stiffness, and can differ by 0.05 Å from its relaxed structure's.", "segregation_energy_on_the_site_nearest_the_fault's_middle_eV": {"r2SCAN": -1.283, "PBEsol": -1.21, "RPBE": -1.192}, "agreement": "The methods agree on the sign. They span 0.091, or 7% of their mean size.", "sites": [{"height_ang": -1.22, "segregation_energy_eV": {"r2SCAN": -1.283, "PBEsol": -1.21, "RPBE": -1.192}, "r2SCAN": {"without_the_guest": {"neighbours_ang": "6 W at 2.744, 2 W at 2.796, 4 W at 3.169", "bader_charge_e": 0.0}, "neighbours_ang": "2 W at 2.806, 2 W at 2.811, 2 W at 2.844, 2 W at 2.893, 4 W at 3.194", "move_off_the_site_ang": 0.05, "bader_charge_e": -0.28, "segregation_on_the_coarser_mesh_eV": -1.321}}, {"height_ang": -3.46, "segregation_energy_eV": {"r2SCAN": -0.029, "PBEsol": -0.009, "RPBE": -0.012}, "r2SCAN": {"without_the_guest": {"neighbours_ang": "2 W at 2.738, 6 W at 2.744, 2 W at 3.164, 4 W at 3.169", "bader_charge_e": 0.0}, "neighbours_ang": "2 W at 2.822, 2 W at 2.827, 3 W at 2.837, 1 W at 2.842, 1 W at 3.144, 1 W at 3.149, 2 W at 3.171, 2 W at 3.183", "move_off_the_site_ang": 0.03, "bader_charge_e": -0.28, "segregation_on_the_coarser_mesh_eV": -0.026}}, {"height_ang": -5.69, "segregation_energy_eV": {"r2SCAN": 0.041}, "r2SCAN": {"without_the_guest": {"neighbours_ang": "2 W at 2.738, 6 W at 2.744, 4 W at 3.166, 2 W at 3.169", "bader_charge_e": 0.0}, "neighbours_ang": "3 W at 2.822, 4 W at 2.827, 1 W at 2.832, 2 W at 3.160, 4 W at 3.171", "move_off_the_site_ang": 0.0, "bader_charge_e": -0.26, "segregation_on_the_coarser_mesh_eV": 0.041}}, {"height_ang": -7.93, "segregation_energy_eV": {"r2SCAN": 0.013}, "r2SCAN": {"without_the_guest": {"neighbours_ang": "8 W at 2.745, 6 W at 3.169", "bader_charge_e": 0.0}, "neighbours_ang": "3 W at 2.824, 4 W at 2.829, 1 W at 2.835, 3 W at 3.166, 3 W at 3.172", "move_off_the_site_ang": 0.0, "bader_charge_e": -0.26, "segregation_on_the_coarser_mesh_eV": 0.009}}, {"height_ang": -10.18, "role": "the reference", "stands_at_eV": 0.0, "r2SCAN": {"without_the_guest": {"neighbours_ang": "8 W at 2.744, 6 W at 3.169", "bader_charge_e": 0.0}, "neighbours_ang": "3 W at 2.824, 4 W at 2.829, 1 W at 2.833, 4 W at 3.167, 2 W at 3.172", "move_off_the_site_ang": 0.0, "bader_charge_e": -0.26}}], "change_in_the_fault's_energy_for_each_percent_of_those_sites_mJ_per_m2": {"about": "It's an estimate for dilute guests spread at random, with no segregation. One part sums the energies on the 6 atomic planes of W nearest the fault, and is uncertain by about 1.8, from the reference alone. The other is from the clean fault's energies in the DFT code under biaxial strains of ±2%, as each per cent changes the lattice by +0.119%, taken as alike along all axes.", "r2SCAN": -55.1, "its_parts": {"from_the_sites": -57.4, "from_the_lattice": 2.3}}, "relaxation_volume_at_the_reference_from_the_cell's_pressure_r2SCAN_ang3": 5.8, "clean_fault_r2SCAN": {"energy_mJ_per_m2": 1942, "expansion_along_the_normal_ang": 0.18, "volume_for_each_site_ang3": 16.04}, "perfect_crystal_r2SCAN": {"space_group": "Im-3m (229)", "unstrained_cell_to_which_the_indices_refer": {"a_ang": 3.169, "b_ang": 3.169, "c_ang": 3.169, "alpha": 90.0, "beta": 90.0, "gamma": 90.0}, "bulk_modulus_at_fixed_shape_and_sites_GPa": 319}, "structures_r2SCAN": {"about": "The atoms are those nearest the guest, in Å from it, with z along the fault's normal.", "cell_ang": [[7.318, -5.175, 0.0], [1.83, 10.35, 0.0], [0.457, -1.294, 22.59]], "at_a_height_of_-1.22_ang": ["Pb 0.000 0.000 0.000", "W 1.396 -0.025 2.433", "W -1.405 0.022 2.432", "W 2.810 -0.001 -0.002", "W -2.812 -0.008 -0.006", "W 0.927 1.326 -2.337", "W -0.931 -1.330 -2.337", "W -0.941 2.733 -0.073", "W 0.936 -2.737 -0.071", "W 1.822 2.619 -0.069", "W 1.821 -1.288 -2.284", "W -1.826 1.285 -2.285", "W -1.830 -2.618 -0.069", "W 0.477 2.614 2.403", "W -0.481 -2.620 2.405", "W 2.280 -2.573 2.372", "W -2.283 2.574 2.374", "W -3.661 2.586 -0.077", "W 3.661 1.291 -2.304", "W -3.665 -1.297 -2.306", "W -0.011 3.894 -2.313", "W 0.008 -3.898 -2.313", "W -0.002 -0.001 -4.543", "W 3.206 2.586 2.373", "W -3.209 -2.593 2.375", "W 4.127 0.005 2.413", "W -0.461 1.293 4.637", "W 0.457 -1.296 4.638"], "at_the_reference": ["Pb 0.000 0.000 0.000", "W -0.945 2.659 0.000", "W 2.825 -0.006 -0.002", "W 0.941 -2.664 0.000", "W -2.827 -0.001 0.000", "W 0.942 1.329 -2.312", "W 0.942 1.328 2.313", "W -0.945 -1.337 -2.310", "W -0.945 -1.335 2.313", "W -1.826 1.288 -2.242", "W 1.830 2.584 0.000", "W 1.825 -1.294 -2.242", "W -1.828 1.288 2.247", "W 1.825 -1.295 2.247", "W -1.831 -2.591 0.000", "W 3.658 -2.591 0.000", "W -0.004 3.890 -2.249", "W 3.671 1.291 -2.250", "W -0.004 3.890 2.253", "W 3.671 1.291 2.253", "W -3.673 -1.296 -2.249", "W 0.003 -3.895 -2.249", "W 0.002 -3.895 2.253", "W -3.674 -1.297 2.253", "W -0.001 -0.003 -4.503", "W -0.001 -0.003 4.505"]}, "run_times": ["r²SCAN relaxation of the perfect crystal, in the DFT code (1 atoms): 11 s on 8 vCPUs (AMD EPYC).", "r²SCAN single points of the perfect crystal, in the DFT code (10 atoms): 65 s on 8 vCPUs (AMD EPYC).", "r²SCAN relaxations and single points along a slip, in the DFT code (10 atoms): 634 s on 16 vCPUs (AMD EPYC).", "a search of a guest's sites and forms on the learned potential PET-MAD (120 atoms): 50 s on 16 vCPUs (AMD EPYC).", "r²SCAN runs of the wide cell without a guest, in the DFT code, 2 runs (120 atoms): 294 to 864 s each on 16 vCPUs (AMD EPYC, Intel Xeon).", "r²SCAN relaxation and single point of a guest at one site, in the DFT code, 5 runs (120 atoms): 1,935 to 4,292 s each on 16 vCPUs (Intel Xeon, Intel Xeon 6975P-C).", "PBEsol search for the perfect crystal's volume, in the DFT code (1 atoms): 5 s on 8 vCPUs (AMD EPYC).", "PBEsol single points on r²SCAN's structures, in the DFT code, 3 runs (120 atoms): 732 to 955 s each on 16 vCPUs (AMD EPYC, Intel Xeon).", "RPBE search for the perfect crystal's volume, in the DFT code (1 atoms): 5 s on 8 vCPUs (AMD EPYC).", "RPBE single points on r²SCAN's structures, in the DFT code, 3 runs (120 atoms): 811 to 964 s each on 16 vCPUs (AMD EPYC, Intel Xeon)."]}